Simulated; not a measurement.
{"property": "how strain changes a point defect's energies", "host": "β-Si3N4", "formula": "Si3N4", "defect": "Mn on a site of Si", "symbol": "Mn_Si", "method": "Plane-wave PAW DFT, in a supercell of 168 sites with one k-point away from Γ, Gaussian smearing of 0.01 eV and no symmetry, at 0 K and without vibrations, dispersion or spin–orbit coupling. Each charge starts from its own lowest site, structure and spin, which a search of many sites, rebonded shapes and random moves had found in r²SCAN and HSE06, without strain. HSE06 relaxed the atoms to 0.005 eV/Å without strain, and to 0.01 at each strain of the series. DD-r²SCAN and r²SCAN each moved the atoms again, without strain. Each method has its own lattice and elastic constants, and its cutoff's middle is 510 eV in HSE06, 570 eV in DD-r²SCAN and 570 eV in r²SCAN. DD-r²SCAN is a dielectric-dependent global hybrid on r²SCAN, whose 24.8% of exact exchange is the inverse of r²SCAN's optical permittivity. Each relaxed cell was searched for lower electronic states, with an open shell's net spin held. A strained one starts from the unstrained structure and magnetic order, so another form may come lower under strain. Dipoles come from the stress less the perfect supercell's, averaged over the defect's own symmetry. Charged formation energies have Kumagai and Oba's correction, with r²SCAN's static permittivity and its slope in the strain. Their dipoles take the band edge's own slope, in place of the program's estimated offset.", "known_error": "Against measurements, and as a share of their mean size, HSE06 missed the volumes of 12 dopants in Si, Ge, GaAs and diamond by 20% on average, the pressure shifts of 16 levels in Si, Ge, GaAs and InP by 19%, and the traceless dipoles of 6 defects in Si and diamond by 26%, with every clear sign right. Most of those levels' shifts are largely the band's own. No other host was checked, and so no oxide or nitride.", "definitions": "Strain and stress are positive in tension. The conventional cell's a lies along x and its b in the plane of x and y, and tensors are listed as xx, yy, zz, yz, xz and xy. The elastic dipole is minus the formation energy's slope in the strain, with the atoms' chemical potentials fixed. The relaxation volume is that energy's slope in the pressure, where 1 Å³ is 6.24 meV/GPa. It's the crystal's change of volume at a fixed number of sites. An atom's listed neighbours are only its nearest, and may leave out bonds that are over about a tenth longer. A charged defect's values depend on where its electrons go, and have the Fermi level tied to the valence band's top unless they name the conduction band. Where a strain splits either edge, dipoles and slopes take its mean, while the series takes the highest valence state and the lowest conduction one. Under biaxial strain the crystal is a film on the named plane with a free face, and under uniaxial stress a bar along the named direction with free sides, both by linear elasticity. Slopes are for the printed orientation under each equivalent plane or direction. The series takes at each sign the one that lowers the energy most, as if the defect could turn. Each charge is oriented and turned by itself, so the difference of two charges' printed slopes needn't be a level's. The values hold only for the printed form and its copies under the host's symmetry. Any form on an unlike site or along an unlike bond wasn't strained, though it can lie close in energy and have slopes of the other sign.", "notes": ["By the search it can also take the charge +1, at which it wasn't strained.", "All the methods share a supercell and k-point that needn't have the host's symmetry. Where an unpaired electron has nearly equal orbitals to choose from, that can pick one or turn the dipole.", "At a biaxial strain of +2% in HSE06, the charge 0 may have changed its form, as its energy is 60 meV lower than the stresses account for."], "host_crystal": {"space_group": "P6_3/m", "a_b_c_Å": {"HSE06": [7.598, 7.598, 2.903], "DD-r²SCAN": [7.566, 7.566, 2.892], "r²SCAN": [7.605, 7.605, 2.906]}, "volume_per_atom_Å3": {"HSE06": 10.36, "DD-r²SCAN": 10.24, "r²SCAN": 10.4}, "bulk_modulus_GPa": {"HSE06": 257, "DD-r²SCAN": 269, "r²SCAN": 254}, "elastic_constants_in_HSE06_GPa": {"C11": 439, "C12": 199, "C13": 116, "C33": 571, "C44": 109, "C66": 120}, "band_gap_eV": {"HSE06": 5.78, "DD-r²SCAN": 7.01, "r²SCAN": 4.99}, "gap_under_pressure_meV_per_GPa": {"HSE06": 13.8, "DD-r²SCAN": 14.1, "r²SCAN": 14.4}, "dipole_to_add_per_unit_charge_for_the_conduction_band_in_HSE06_eV": [-4.3, -4.3, 21.1, 0.0, 0.0, 0.0]}, "states": [{"charge": 0, "net_spin_μB": 3, "structure_in_HSE06": {"point_group_within_0.04_Å": "m", "in_words": "One Mn has 4 N at 1.80 to 1.84 Å, and lies on a site of Si, which in the perfect crystal has 4 neighbours at a mean 1.73 Å. The largest moments, in μB, are 2.68 on Mn.", "nearest_atoms_Å": ["Mn 0.00 0.00 0.00", "N -1.66 0.70 0.00", "N -0.27 -1.80 0.00", "N 0.78 0.47 1.60", "N 0.78 0.47 -1.60"]}, "Bader_charges_and_volumes_in_HSE06": "Mn +1.74 e and 8.3 Å³; the perfect host's N -2.39 e and 15.7 Å³; the perfect host's Si +3.19 e and 3.2 Å³", "elastic_dipole_eV": {"HSE06": [3.4, 4.3, 13.6, 0.0, 0.0, 0.6], "DD-r²SCAN": [3.6, 4.3, 14.5, 0.0, 0.0, 0.7], "r²SCAN": [3.5, 4.5, 13.7, 0.0, 0.0, 0.6]}, "relaxation_volume_Å3": {"HSE06": 4.3, "DD-r²SCAN": 4.3, "r²SCAN": 4.4}, "slopes_of_the_formation_energy": {"meV_per_%_of_biaxial_strain": {"(0 0 1)": {"HSE06": -22, "DD-r²SCAN": -20, "r²SCAN": -26}}, "meV_per_%_of_strain_under_uniaxial_stress": {"[1 0 0]": {"HSE06": 0, "DD-r²SCAN": -1, "r²SCAN": -1}, "[1 1 0]": {"HSE06": -17, "DD-r²SCAN": -17, "r²SCAN": -18}, "[0 1 0]": {"HSE06": -3, "DD-r²SCAN": 0, "r²SCAN": -4}}}}, {"charge": -1, "net_spin_μB": 4, "structure_in_HSE06": {"point_group_within_0.04_Å": "m", "in_words": "One Mn has 4 N at 1.84 to 1.93 Å, and lies on a site of Si, which in the perfect crystal has 4 neighbours at a mean 1.73 Å. The largest moments, in μB, are 3.51 on Mn.", "nearest_atoms_Å": ["Mn 0.00 0.00 0.00", "N -0.28 -1.82 0.00", "N -1.75 0.71 0.00", "N 0.89 0.54 -1.63", "N 0.89 0.54 1.63"]}, "Bader_charges_and_volumes_in_HSE06": "Mn +1.63 e and 9.0 Å³", "elastic_dipole_eV": {"HSE06": [13.3, 8.3, 15.4, 0.0, 0.0, 2.8], "DD-r²SCAN": [14.1, 8.8, 16.6, 0.0, 0.0, 2.7], "r²SCAN": [13.3, 8.3, 15.2, 0.0, 0.0, 2.4]}, "relaxation_volume_Å3": {"HSE06": 7.6, "DD-r²SCAN": 7.8, "r²SCAN": 7.7}, "relaxation_volume_with_the_Fermi_level_at_the_conduction_band_Å3": {"HSE06": 5.4, "DD-r²SCAN": 5.5, "r²SCAN": 5.4}, "slopes_of_the_formation_energy": {"meV_per_%_of_biaxial_strain": {"(0 0 1)": {"HSE06": -153, "DD-r²SCAN": -162, "r²SCAN": -156}}, "meV_per_%_of_strain_under_uniaxial_stress": {"[1 0 0]": {"HSE06": -79, "DD-r²SCAN": -84, "r²SCAN": -81}, "[1 1 0]": {"HSE06": -61, "DD-r²SCAN": -61, "r²SCAN": -57}, "[0 1 0]": {"HSE06": 8, "DD-r²SCAN": 5, "r²SCAN": 3}}}}, {"charge": -2, "net_spin_μB": 5, "structure_in_HSE06": {"point_group_within_0.04_Å": "m", "in_words": "One Mn has 4 N at 1.97 to 1.98 Å, and lies on a site of Si, which in the perfect crystal has 4 neighbours at a mean 1.73 Å. The largest moments, in μB, are 4.32 on Mn.", "nearest_atoms_Å": ["Mn 0.00 0.00 0.00", "N 0.87 0.53 -1.69", "N 0.87 0.53 1.69", "N -1.83 0.76 0.00", "N -0.33 -1.96 0.00"]}, "Bader_charges_and_volumes_in_HSE06": "Mn +1.38 e and 10.3 Å³", "elastic_dipole_eV": {"HSE06": [18.0, 16.7, 22.3, 0.0, 0.0, 3.4], "DD-r²SCAN": [18.9, 17.6, 23.6, 0.0, 0.0, 3.7], "r²SCAN": [17.7, 16.3, 21.5, 0.0, 0.0, 3.4]}, "relaxation_volume_Å3": {"HSE06": 11.8, "DD-r²SCAN": 11.9, "r²SCAN": 11.6}, "relaxation_volume_with_the_Fermi_level_at_the_conduction_band_Å3": {"HSE06": 7.4, "DD-r²SCAN": 7.4, "r²SCAN": 7.0}, "slopes_of_the_formation_energy": {"meV_per_%_of_biaxial_strain": {"(0 0 1)": {"HSE06": -257, "DD-r²SCAN": -270, "r²SCAN": -254}}, "meV_per_%_of_strain_under_uniaxial_stress": {"[1 0 0]": {"HSE06": -84, "DD-r²SCAN": -88, "r²SCAN": -83}, "[1 1 0]": {"HSE06": -112, "DD-r²SCAN": -119, "r²SCAN": -111}, "[0 1 0]": {"HSE06": -27, "DD-r²SCAN": -27, "r²SCAN": -26}}}}], "levels": [{"transition": "(0/-1)", "above_the_valence_band_eV": {"HSE06": 1.52, "DD-r²SCAN": 1.87, "r²SCAN": 1.38}, "growth_of_its_distance_from_the_valence_band_meV_per_GPa": {"HSE06": 21, "DD-r²SCAN": 22, "r²SCAN": 20}, "growth_of_its_distance_from_the_conduction_band_meV_per_GPa": {"HSE06": -7, "DD-r²SCAN": -8, "r²SCAN": -6}}, {"transition": "(-1/-2)", "above_the_valence_band_eV": {"HSE06": 2.91, "DD-r²SCAN": 3.34, "r²SCAN": 2.61}, "growth_of_its_distance_from_the_valence_band_meV_per_GPa": {"HSE06": 26, "DD-r²SCAN": 26, "r²SCAN": 25}, "growth_of_its_distance_from_the_conduction_band_meV_per_GPa": {"HSE06": -12, "DD-r²SCAN": -12, "r²SCAN": -10}}], "agreement_of_the_methods": "Each of the defect's volumes and slopes has 3 methods. Of the 19 that aren't close to zero, they agree on every sign, and their range is a median 6% of the largest size. They agree on the order of the charges' volumes.", "series_in_HSE06": {"hydrostatic_pressure": {"volume_change_%": [-1.5, 0.0, 1.5], "pressure_GPa": [3.96, 0.0, -3.74], "band_gap_eV": [5.837, 5.784, 5.731], "charge_0": {"change_in_formation_energy_meV": [103, 0, -103], "mean_distance_from_Mn_to_its_4_nearest_N_Å": [1.817, 1.826, 1.835]}, "charge_-1": {"change_in_formation_energy_meV": [183, 0, -183], "mean_distance_from_Mn_to_its_4_nearest_N_Å": [1.886, 1.896, 1.907]}, "charge_-2": {"change_in_formation_energy_meV": [284, 0, -284], "mean_distance_from_Mn_to_its_4_nearest_N_Å": [1.965, 1.977, 1.989]}, "(0/-1)_above_the_valence_band_eV": [1.601, 1.521, 1.441], "(-1/-2)_above_the_valence_band_eV": [3.012, 2.911, 2.811]}, "biaxial_strain_on_(0 0 1)": {"strain_%": [-2.0, -1.0, 0.0, 1.0, 2.0], "stress_GPa": [-12.24, -6.02, 0.0, 5.8, 11.34], "volume_change_per_unit_strain": 1.59, "band_gap_eV": [5.433, 5.61, 5.784, 5.918, 5.763], "rise_of_the_valence_top_beyond_its_mean_slope_meV": [2, 1, 0, 1, 4], "charge_0": {"change_in_formation_energy_meV": [9, 14, 0, -30, -183], "mean_distance_from_Mn_to_its_4_nearest_N_Å": [1.809, 1.817, 1.826, 1.835, 1.848]}, "charge_-1": {"change_in_formation_energy_meV": [278, 146, 0, -159, -330], "mean_distance_from_Mn_to_its_4_nearest_N_Å": [1.877, 1.886, 1.896, 1.907, 1.917]}, "charge_-2": {"change_in_formation_energy_meV": [476, 248, 0, -266, -551], "mean_distance_from_Mn_to_its_4_nearest_N_Å": [1.956, 1.966, 1.977, 1.989, 2.001]}, "(0/-1)_above_the_valence_band_eV": [1.79, 1.654, 1.521, 1.393, 1.375], "(-1/-2)_above_the_valence_band_eV": [3.11, 3.013, 2.911, 2.804, 2.69]}, "uniaxial_stress_along_[1 0 0]_unless_another_is_named": {"strain_%": [-1.0, 0.0, 1.0], "stress_GPa": [-3.38, 0.0, 3.43], "volume_change_per_unit_strain": 0.46, "band_gap_eV": [5.732, 5.784, 5.831], "charge_0": {"direction": ["[1 0 0]", null, "[1 1 0]"], "change_in_formation_energy_meV": [-3, 0, -20], "mean_distance_from_Mn_to_its_4_nearest_N_Å": [1.823, 1.826, 1.83]}, "charge_-1": {"direction": ["[0 1 0]", null, "[1 0 0]"], "change_in_formation_energy_meV": [-16, 0, -85], "mean_distance_from_Mn_to_its_4_nearest_N_Å": [1.895, 1.896, 1.899]}, "charge_-2": {"direction": ["[0 1 0]", null, "[1 1 0]"], "change_in_formation_energy_meV": [16, 0, -118], "mean_distance_from_Mn_to_its_4_nearest_N_Å": [1.976, 1.977, 1.983]}, "(0/-1)_above_the_valence_band_eV": [1.508, 1.521, 1.456], "(-1/-2)_above_the_valence_band_eV": [2.944, 2.911, 2.878]}}, "run_times": ["HSE06 relaxation and search for lower states of the perfect supercell, in the DFT code (168 atoms): 25 s on one H200.", "HSE06 relaxation and search for lower states, in the DFT code, 4 runs (168 atoms): 23 to 43 s each on one H200.", "HSE06 relaxations and searches for lower states under strain of the perfect supercell, in the DFT code, 4 runs (168 atoms): 36 to 72 s each on one H200.", "HSE06 relaxations and searches for lower states under strain of the perfect supercell, in the DFT code (168 atoms): 38 s on one H100.", "HSE06 relaxations and searches for lower states under strain, in the DFT code, 3 runs (168 atoms): 139 to 215 s each on one H200.", "DD-r²SCAN relaxation and search for lower states of the perfect supercell, in the DFT code (168 atoms): 33 s on one H100.", "DD-r²SCAN relaxation and search for lower states, in the DFT code, 3 runs (168 atoms): 41 to 63 s each on one H200.", "r²SCAN relaxation and search for lower states of the perfect supercell, in the DFT code (168 atoms): 95 s on 8 vCPUs (AMD EPYC).", "r²SCAN relaxation and search for lower states, in the DFT code, 3 runs (168 atoms): 245 to 372 s each on 8 vCPUs (Intel Xeon)."]}